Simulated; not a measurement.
{"formula": "TiAu6Al2", "space_group": "Fmmm", "property": "orbital make-up of the electronic states", "method": {"name": "r²SCAN, with Löwdin's projections of the states", "program": "our DFT code", "known_error": "In our tests on 61 crystals, our DFT code and VASP agreed within 0.05 eV on a centre and 1 point on a share nine times in ten, but another choice of orbitals often changes a share by 10 to 60% of itself, and typically moves a centre by 0.1 eV, or by 0.3 for an early metal's d and 0.7 for a metal's p."}, "notes": ["Our DFT code projects the states on free atoms' orbitals, made orthogonal by Löwdin's method, and our own script averages over energy, so counts and shares are approximate.", "A shell's centre is the mean energy of the middle 80% of its filled states, over all its element's atoms, and its marks are the means around their 10% and 90% points. Its count includes its share of the bonds, so a formally empty shell has one too.", "Energies are from the Fermi level, and states are counted down to −12 eV, or −17 for Ti 3d and Al 3p. A shell may have gaps between its marks, so its centre is a mean and needn't be a level. Weight in a distant band can pull a mark far out, and the centre too.", "Densities of states are of both spins, and are converged to about 5%, except beside narrow peaks and in dips. Those at the Fermi level are averaged over about 0.1 eV, so beside a steep edge they take in its tail.", "The rest of the states lies in shells that aren't named, such as most elements' outer s, or in no orbital, as between the atoms. Most metals' empty p shells aren't projected on, so their neighbours' counts and shares take in part of that weight.", "These states are calculated without spin–orbit coupling, which would split Au 5d."], "structure": {"cell": {"a": 4.76, "b": 8.613, "c": 14.506}, "sites": [["Ti", "4a", 0, 0, 0], ["Au", "8h", 0, 0.3364, 0], ["Au", "16m", 0, 0.1586, 0.1686], ["Al", "8i", 0, 0, 0.3383]], "relaxed_in": "r²SCAN", "starting_structure": "a guess, made by putting other elements into another crystal's structure, and relaxing or resizing it with learned potentials"}, "values": {"filled_shells": {"Ti 3d": {"electrons_per_atom": 2.9, "centre_eV": -2.42, "lower_mark_eV": -6.6, "upper_mark_eV": -0.4}, "Au 5d": {"electrons_per_atom": 9.6, "centre_eV": -5.33, "lower_mark_eV": -7.1, "upper_mark_eV": -3.5}, "Al 3p": {"electrons_per_atom": 2.5, "centre_eV": -4.62, "lower_mark_eV": -8.2, "upper_mark_eV": -1.0}}, "states_at_the_fermi_level_per_eV_per_atom": 0.24, "mean_states_per_eV_per_atom_in_ranges_from_the_fermi_level": {"−1.5 to 0 eV": 0.32, "−0.3 to 0 eV": 0.26, "0 to 0.3 eV": 0.26, "0 to 1.5 eV": 0.59}, "shares_at_the_fermi_level_percent": {"Ti 3d": 39, "Al 3p": 15, "Au 5d": 13, "the rest": 32}, "states_at_the_fermi_level_per_eV_per_atom_of_its_element": {"Ti 3d": 0.84, "Au 5d": 0.048, "Al 3p": 0.17}}, "ground_state": {"method": "r²SCAN", "program": "our DFT code", "energy_above_hull_meV_per_atom": 8, "magnetic_order": "none"}, "notes_on_the_results": {"notes": ["Within 1.5 eV of the Fermi level the density of states, per eV and atom and averaged over about 0.1 eV, is highest (0.96) at +0.80 eV. It stays above half of that from +0.48 to +1.48 eV. Within 1.5 eV of the Fermi level it is lowest (0.19) at −0.35 eV."]}, "run_times": {"this_property": ["Our DFT code, r²SCAN single point with density of states (9 atoms, 9×9×9 k-mesh, 16×16×16 k-mesh for the density of states): 35 s on 16 vCPUs (AMD EPYC)."]}}